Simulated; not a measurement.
{"material": "Cmc2₁ Cs₂Se₃(010) on Pnma Sb₂S₃(100)", "family": "junctions of semiconductors and insulators", "design": {"substrate": "Sb2S3", "film": "Cs2Se3", "fit": 1}, "method": "One abrupt interface between two stoichiometric slabs in vacuum, at 0 K, with the film strained to the substrate. Indices are on the axes of each space group's standard setting. Each crystal was relaxed beforehand in r²SCAN+rVV10 in VASP. The learned potential PET-MAD ranked its faces and endings, and with D3 chose the arrangement, and but for magnetic metals and some other magnets set the film's thinning and inner displacements and each slab's far face, which DFT holds as they are. r²SCAN+rVV10 in our DFT code (PAW, 480 eV, dipole correction) relaxed up to 6 Å on each side of the interface, and the same atoms of each slab alone, for up to three pairs of endings. The values are those of the pair with the highest work of separation less the cost of its two cuts, which is the potential's less what the bare slabs gain in DFT. Band edges are those of the unstrained bulk crystals in HSE06, plus any spin–orbit shift from r²SCAN in VASP, lined up by the atoms' potentials in each slab's middle, and followed to the interface along any field there.", "check_against_measurements": {"summary": "The valence offsets were compared with published measurements on 103 pairs, whatever face was measured, and the conduction offsets on 40, many of them derived from measured gaps. They were 0.91 and 0.93 eV off (root mean square). Half of the valence offsets were within 0.38 eV, but 19 missed by over 1 eV, and the worst by 3.9 eV. Sorted afterwards, those with a face that is said to be made neutral by a partly filled plane, or with a warning of a field, did no better than predicting no change, and those with a gap of over 6 eV were about 1.2 eV off. The work and the dipole are unchecked. About a fifth of the library was added after this comparison: most of its magnets, ordered alloys and semimetals, every crystal of over 24 atoms, and those with Pr, Nd or a noble gas.", "properties": {"valence offset": {"bar": "missed, with a mean error in a change of 0.92 eV, against a bar of 0.35 and 1.76 for predicting no change", "least_change_taken_as_resolved": "0.95 eV"}, "conduction offset": {"bar": "missed, with a mean error in a change of 0.70 eV, against a bar of 0.35 and 1.42 for predicting no change", "least_change_taken_as_resolved": "0.95 eV"}}}, "warnings": ["Nothing tests how far the two crystals would react in time, or whether this interface could be grown. Other faces, endings or oxygen contents can give very different values."], "substrate": {"formula": "Sb2S3", "space_group": "Pnma", "lattice_lengths_A": [11.443, 3.839, 11.22], "face": "(100)", "cells_in_the_ending": 1, "outer_planes_before_relaxing": "S, SbS at 0.8 Å, SbS at 1.9 Å, SbS at 2.8 Å", "on_the_relaxed_bare_face": "each element's outermost atom lies at a depth of 0.0 Å for S and 0.7 Å for Sb", "hse06_gap_eV": 1.78, "r2scan_rvv10_gap_without_spin_orbit_coupling_eV": 1.47, "spin_orbit_coupling_included": true, "bare_ionisation_energy_eV": 5.78, "bare_electron_affinity_eV": 4.0}, "film": {"formula": "Cs2Se3", "space_group": "Cmc2_1", "lattice_lengths_A": [7.955, 11.486, 8.168], "face": "(010)", "cells_in_the_ending": 1, "outer_planes_before_relaxing": "Cs₂, Se₂ at 1.1 Å, Se at 1.6 Å, Se at 2.4 Å", "on_the_relaxed_bare_face": "each element's outermost atom lies at a depth of 0.0 Å for Cs and 0.8 Å for Se", "note": "The lattice lengths are the unstrained crystal's, and the bare levels the strained film's.", "hse06_gap_eV": 1.64, "r2scan_rvv10_gap_without_spin_orbit_coupling_eV": 1.02, "spin_orbit_coupling_included": true, "bare_ionisation_energy_eV": 3.49, "bare_electron_affinity_eV": 1.85}, "fit": "2 cells of Cs₂Se₃(010) on 3 of Sb₂S₃(100), with [101] along [001], in 129.2 Å² and 200 atoms; the film is strained by +1.6% and −2.1% in the plane and +0.2% along its normal", "values": {"valence_offset_eV": 0.84, "conduction_offset_eV": 0.69, "work_of_separation_J_per_m2": 0.29, "shortest_distance_across_A": 2.87, "interface_dipole_eV": -1.46, "alignment": "staggered (type II), with the lower conduction edge in Sb₂S₃ and the higher valence edge in Cs₂Se₃"}, "standard_errors": {}, "definitions": {"valence_offset_eV": "The film's valence edge less the substrate's.", "conduction_offset_eV": "The film's conduction edge less the substrate's.", "work_of_separation_J_per_m2": "The energy to part the interface into two relaxed slabs, with the film still strained.", "shortest_distance_across_A": "The shortest distance between an atom of the substrate and one of the film.", "interface_dipole_eV": "How far joining raises the film's levels against the substrate's, from where a common vacuum level puts them."}, "search": ["the learned potential PET-MAD, with D3's dispersion, relaxed 32 placings, and has a work of separation of 0.33 J/m² for this one", "Sb₂S₃ ends, before relaxing and in one cell of its face, in S, SbS at 0.8 Å, SbS at 1.9 Å, SbS at 2.8 Å", "Cs₂Se₃ ends, before relaxing and in one cell of its face, in Cs₂, Se₂ at 1.1 Å, Se at 1.6 Å, Se at 2.4 Å"], "other_endings": [], "bonding": "shortest distance across 2.87 Å (Se–Sb, the film's atom first); contacts within 1.17 times their covalent radii and 0.7 Å of both atoms' shortest: Se–Sb 0.8 per nm² at 2.87 Å, Cs–S 5.4 per nm² at 3.31–3.93 Å, Cs–Sb 1.5 per nm² at 3.88–3.98 Å", "structure": {"cell_A": [[0.0, 11.22, 0.0], [-11.517, 0.0, 0.0], [0.0, 0.0, 60.48]], "symbols": "S Sb S S Sb Sb S S Sb S S Sb S S Sb Sb S S Sb S S Sb S S Sb Sb S S Sb S S Sb S S Sb Sb S S Sb S S Sb S S Sb Sb S S Sb S S Sb S S Sb Sb S S Sb S S Sb S S Sb Sb S S Sb S S Sb S S Sb Sb S S Sb S S Sb S S Sb Sb S S Sb S S Sb S S Sb Sb S S Sb S S Sb S S Sb Sb S S Sb S S Sb S S Sb Sb S S Sb S Cs Cs Se Se Se Se Se Se Cs Cs Cs Cs Se Se Se Se Se Se Cs Cs Cs Cs Se Se Se Se Se Se Cs Cs Cs Cs Se Se Se Se Se Se Cs Cs Cs Cs Se Se Se Se Se Se Cs Cs Cs Cs Se Se Se Se Se Se Cs Cs Cs Cs Se Se Se Se Se Se Cs Cs Cs Cs Se Se Se Se Se Se Cs Cs", "substrate_atoms": 120, "positions_from_the_learned_potential_A": [[-6.73, 2.08, 7.68], [-4.81, 0.43, 8.37], [-4.81, 4.95, 8.42], [-6.72, 9.77, 9.49], [-6.73, 3.83, 9.6], [-4.8, 7.6, 10.35], [-4.8, 1.31, 10.64], [-6.72, 6.25, 11.39], [-6.73, 10.8, 11.73], [-4.8, 9.02, 12.4], [-6.72, 3.47, 13.41], [-4.8, 5.22, 14.06], [-4.8, 0.68, 14.33], [-6.72, 6.98, 15.18], [-6.72, 1.95, 15.42], [-4.8, 9.27, 16.08], [-4.8, 4.24, 16.32], [-6.72, 10.54, 17.17], [-6.72, 6.0, 17.45], [-4.8, 7.75, 18.1], [-6.72, 2.14, 19.13], [-4.8, 0.39, 19.78], [-4.8, 4.93, 20.05], [-6.72, 9.85, 20.9], [-6.72, 3.66, 21.15], [-4.8, 7.56, 21.8], [-4.8, 1.37, 22.05], [-6.72, 6.29, 22.9], [-6.72, 10.83, 23.17], [-4.8, 9.08, 23.82], [-6.64, 3.45, 24.82], [-4.77, 5.16, 25.42], [-4.77, 0.62, 25.85], [-6.79, 7.04, 26.57], [-6.78, 2.11, 26.89], [-4.77, 9.65, 27.41], [-4.81, 4.3, 27.79], [-6.71, 10.57, 28.74], [-6.68, 6.07, 28.77], [-4.76, 7.63, 29.46], [-2.89, 2.08, 7.68], [-0.97, 0.43, 8.37], [-0.97, 4.95, 8.42], [-2.88, 9.77, 9.49], [-2.89, 3.83, 9.6], [-0.96, 7.6, 10.35], [-0.96, 1.31, 10.64], [-2.88, 6.25, 11.39], [-2.89, 10.8, 11.73], [-0.97, 9.02, 12.4], [-2.88, 3.47, 13.41], [-0.96, 5.22, 14.06], [-0.96, 0.68, 14.33], [-2.88, 6.98, 15.18], [-2.88, 1.95, 15.42], [-0.96, 9.27, 16.08], [-0.96, 4.24, 16.32], [-2.88, 10.54, 17.17], [-2.88, 6.0, 17.45], [-0.96, 7.75, 18.1], [-2.88, 2.14, 19.13], [-0.96, 0.39, 19.78], [-0.96, 4.93, 20.05], [-2.88, 9.85, 20.9], [-2.88, 3.66, 21.15], [-0.96, 7.56, 21.8], [-0.96, 1.37, 22.05], [-2.88, 6.29, 22.9], [-2.88, 10.83, 23.17], [-0.96, 9.08, 23.82], [-2.92, 3.44, 24.84], [-0.88, 5.32, 25.58], [-0.99, 0.71, 25.83], [-2.81, 7.0, 26.58], [-2.84, 2.02, 26.88], [-0.97, 9.53, 27.48], [-0.96, 4.14, 27.76], [-2.86, 10.58, 28.76], [-2.86, 6.07, 28.81], [-0.96, 7.81, 29.53], [-10.57, 2.08, 7.68], [-8.65, 0.43, 8.37], [-8.65, 4.95, 8.42], [-10.56, 9.77, 9.49], [-10.56, 3.83, 9.6], [-8.64, 7.6, 10.35], [-8.64, 1.31, 10.64], [-10.56, 6.25, 11.39], [-10.57, 10.8, 11.73], [-8.64, 9.02, 12.4], [-10.56, 3.47, 13.41], [-8.64, 5.22, 14.06], [-8.64, 0.68, 14.33], [-10.56, 6.98, 15.18], [-10.56, 1.95, 15.42], [-8.64, 9.27, 16.08], [-8.64, 4.24, 16.32], [-10.56, 10.54, 17.17], [-10.56, 6.0, 17.45], [-8.64, 7.75, 18.1], [-10.56, 2.14, 19.13], [-8.64, 0.39, 19.78], [-8.64, 4.93, 20.05], [-10.56, 9.85, 20.9], [-10.56, 3.66, 21.15], [-8.64, 7.56, 21.8], [-8.64, 1.37, 22.05], [-10.56, 6.29, 22.9], [-10.56, 10.83, 23.17], [-8.64, 9.08, 23.82], [-10.56, 3.48, 24.81], [-8.68, 5.32, 25.53], [-8.6, 0.73, 25.83], [-10.52, 6.9, 26.66], [-10.53, 2.12, 26.86], [-8.64, 9.48, 27.52], [-8.59, 4.1, 27.69], [-10.58, 10.7, 28.66], [-10.56, 6.22, 29.21], [-8.67, 7.87, 29.57], [-7.85, 1.39, 52.8], [-3.13, 0.32, 52.7], [-2.42, 3.66, 51.88], [-11.25, 1.0, 51.88], [-0.11, 3.31, 51.43], [-0.12, 8.94, 50.51], [-5.48, 1.02, 50.03], [-2.43, 9.29, 50.0], [-3.26, 5.82, 49.12], [-1.94, 1.52, 48.9], [-4.84, 9.91, 47.19], [-6.13, 3.04, 46.94], [-11.04, 0.87, 46.13], [-2.61, 3.82, 46.12], [-8.74, 0.51, 45.61], [-2.98, 0.51, 44.73], [-2.61, 9.43, 44.22], [-5.28, 0.86, 44.2], [-0.37, 3.04, 43.4], [-4.84, 4.3, 43.15], [-7.72, 1.49, 41.44], [-3.25, 0.23, 41.19], [-2.41, 3.67, 40.38], [-11.25, 1.02, 40.37], [-0.11, 3.31, 39.86], [-0.1, 8.92, 38.98], [-5.49, 1.01, 38.46], [-2.4, 9.28, 38.45], [-3.25, 5.85, 37.65], [-1.96, 1.49, 37.39], [-4.85, 9.93, 35.7], [-6.12, 3.06, 35.45], [-11.09, 0.88, 34.6], [-2.51, 3.88, 34.45], [-8.79, 0.47, 34.16], [-2.93, 0.5, 33.23], [-2.7, 9.41, 32.85], [-5.2, 0.97, 32.8], [-0.21, 2.7, 31.42], [-4.91, 4.25, 31.68], [-2.09, 7.0, 52.8], [-8.89, 5.93, 52.7], [-8.18, 9.27, 51.88], [-5.49, 6.61, 51.88], [-5.87, 8.92, 51.43], [-5.88, 3.33, 50.51], [-11.23, 6.63, 50.03], [-8.19, 3.68, 50.0], [-9.02, 0.21, 49.12], [-7.7, 7.13, 48.9], [-10.6, 4.3, 47.19], [-0.37, 8.65, 46.94], [-5.29, 6.48, 46.13], [-8.37, 9.43, 46.12], [-2.99, 6.12, 45.61], [-8.74, 6.12, 44.73], [-8.37, 3.82, 44.22], [-11.04, 6.47, 44.2], [-6.13, 8.65, 43.4], [-10.6, 9.91, 43.15], [-1.96, 7.1, 41.44], [-9.01, 5.84, 41.19], [-8.16, 9.28, 40.38], [-5.49, 6.63, 40.37], [-5.87, 8.92, 39.86], [-5.86, 3.31, 38.98], [-11.25, 6.62, 38.46], [-8.16, 3.67, 38.45], [-9.01, 0.24, 37.65], [-7.72, 7.1, 37.39], [-10.52, 4.31, 35.48], [-0.41, 8.53, 35.42], [-5.33, 6.47, 34.61], [-8.46, 9.41, 34.78], [-3.04, 6.17, 34.04], [-8.65, 5.79, 32.8], [-8.33, 3.47, 32.55], [-10.91, 6.21, 32.22], [-6.28, 8.99, 32.05], [-10.75, 9.75, 31.91]], "relaxed_positions_A": [[-6.73, 2.08, 7.68], [-4.81, 0.43, 8.37], [-4.81, 4.95, 8.42], [-6.72, 9.77, 9.49], [-6.73, 3.83, 9.6], [-4.8, 7.6, 10.35], [-4.8, 1.31, 10.64], [-6.72, 6.25, 11.39], [-6.73, 10.8, 11.73], [-4.8, 9.02, 12.4], [-6.72, 3.47, 13.41], [-4.8, 5.22, 14.06], [-4.8, 0.68, 14.33], [-6.72, 6.98, 15.18], [-6.72, 1.95, 15.42], [-4.8, 9.27, 16.08], [-4.8, 4.24, 16.32], [-6.72, 10.54, 17.17], [-6.72, 6.0, 17.45], [-4.8, 7.75, 18.1], [-6.72, 2.14, 19.13], [-4.8, 0.39, 19.78], [-4.8, 4.93, 20.05], [-6.72, 9.85, 20.9], [-6.72, 3.66, 21.15], [-4.8, 7.56, 21.8], [-4.8, 1.37, 22.05], [-6.72, 6.29, 22.9], [-6.72, 10.83, 23.17], [-4.8, 9.08, 23.82], [-6.64, 3.44, 24.81], [-4.78, 5.13, 25.42], [-4.78, 0.6, 25.85], [-6.79, 7.04, 26.58], [-6.77, 2.07, 26.87], [-4.78, 9.57, 27.47], [-4.81, 4.3, 27.78], [-6.71, 10.56, 28.75], [-6.69, 6.05, 28.78], [-4.75, 7.65, 29.46], [-2.89, 2.08, 7.68], [-0.97, 0.43, 8.37], [-0.97, 4.95, 8.42], [-2.88, 9.77, 9.49], [-2.89, 3.83, 9.6], [-0.96, 7.6, 10.35], [-0.96, 1.31, 10.64], [-2.88, 6.25, 11.39], [-2.89, 10.8, 11.73], [-0.97, 9.02, 12.4], [-2.88, 3.47, 13.41], [-0.96, 5.22, 14.06], [-0.96, 0.68, 14.33], [-2.88, 6.98, 15.18], [-2.88, 1.95, 15.42], [-0.96, 9.27, 16.08], [-0.96, 4.24, 16.32], [-2.88, 10.54, 17.17], [-2.88, 6.0, 17.45], [-0.96, 7.75, 18.1], [-2.88, 2.14, 19.13], [-0.96, 0.39, 19.78], [-0.96, 4.93, 20.05], [-2.88, 9.85, 20.9], [-2.88, 3.66, 21.15], [-0.96, 7.56, 21.8], [-0.96, 1.37, 22.05], [-2.88, 6.29, 22.9], [-2.88, 10.83, 23.17], [-0.96, 9.08, 23.82], [-2.93, 3.44, 24.84], [-0.86, 5.35, 25.6], [-0.98, 0.7, 25.8], [-2.8, 7.0, 26.59], [-2.86, 1.99, 26.86], [-0.96, 9.49, 27.51], [-0.97, 4.14, 27.75], [-2.85, 10.57, 28.75], [-2.84, 6.08, 28.83], [-0.95, 7.83, 29.56], [-10.57, 2.08, 7.68], [-8.65, 0.43, 8.37], [-8.65, 4.95, 8.42], [-10.56, 9.77, 9.49], [-10.56, 3.83, 9.6], [-8.64, 7.6, 10.35], [-8.64, 1.31, 10.64], [-10.56, 6.25, 11.39], [-10.57, 10.8, 11.73], [-8.64, 9.02, 12.4], [-10.56, 3.47, 13.41], [-8.64, 5.22, 14.06], [-8.64, 0.68, 14.33], [-10.56, 6.98, 15.18], [-10.56, 1.95, 15.42], [-8.64, 9.27, 16.08], [-8.64, 4.24, 16.32], [-10.56, 10.54, 17.17], [-10.56, 6.0, 17.45], [-8.64, 7.75, 18.1], [-10.56, 2.14, 19.13], [-8.64, 0.39, 19.78], [-8.64, 4.93, 20.05], [-10.56, 9.85, 20.9], [-10.56, 3.66, 21.15], [-8.64, 7.56, 21.8], [-8.64, 1.37, 22.05], [-10.56, 6.29, 22.9], [-10.56, 10.83, 23.17], [-8.64, 9.08, 23.82], [-10.55, 3.49, 24.8], [-8.71, 5.36, 25.55], [-8.61, 0.71, 25.82], [-10.53, 6.92, 26.64], [-10.54, 2.1, 26.83], [-8.63, 9.46, 27.55], [-8.58, 4.13, 27.7], [-10.58, 10.7, 28.65], [-10.54, 6.23, 29.32], [-8.66, 7.88, 29.6], [-7.87, 1.4, 52.77], [-3.15, 0.33, 52.67], [-2.44, 3.67, 51.85], [-11.27, 1.01, 51.84], [-0.13, 3.32, 51.4], [-0.14, 8.95, 50.48], [-5.5, 1.03, 50.0], [-2.45, 9.3, 49.97], [-3.28, 5.83, 49.09], [-1.96, 1.53, 48.87], [-4.86, 9.92, 47.16], [-6.15, 3.05, 46.91], [-11.06, 0.88, 46.1], [-2.63, 3.83, 46.09], [-8.76, 0.52, 45.58], [-3.0, 0.52, 44.7], [-2.63, 9.44, 44.19], [-5.3, 0.87, 44.17], [-0.39, 3.05, 43.37], [-4.86, 4.31, 43.12], [-7.74, 1.5, 41.41], [-3.27, 0.24, 41.16], [-2.43, 3.68, 40.35], [-11.27, 1.03, 40.34], [-0.13, 3.32, 39.83], [-0.12, 8.93, 38.95], [-5.51, 1.02, 38.43], [-2.42, 9.29, 38.42], [-3.27, 5.85, 37.62], [-1.98, 1.5, 37.36], [-4.85, 9.92, 35.69], [-6.11, 3.03, 35.42], [-11.09, 0.9, 34.63], [-2.5, 3.94, 34.46], [-8.78, 0.5, 34.14], [-2.94, 0.48, 33.29], [-2.71, 9.39, 32.8], [-5.19, 0.98, 32.74], [-0.35, 2.72, 31.59], [-4.88, 4.25, 31.71], [-2.11, 7.01, 52.77], [-8.91, 5.94, 52.67], [-8.2, 9.28, 51.85], [-5.51, 6.62, 51.84], [-5.89, 8.93, 51.4], [-5.9, 3.34, 50.48], [-11.25, 6.64, 50.0], [-8.21, 3.69, 49.97], [-9.04, 0.22, 49.09], [-7.72, 7.14, 48.87], [-10.62, 4.31, 47.16], [-0.39, 8.66, 46.91], [-5.31, 6.49, 46.1], [-8.39, 9.44, 46.09], [-3.01, 6.13, 45.58], [-8.76, 6.13, 44.7], [-8.39, 3.83, 44.19], [-11.06, 6.48, 44.17], [-6.15, 8.66, 43.37], [-10.62, 9.92, 43.12], [-1.98, 7.11, 41.41], [-9.03, 5.85, 41.16], [-8.19, 9.29, 40.35], [-5.51, 6.64, 40.34], [-5.89, 8.93, 39.83], [-5.88, 3.32, 38.95], [-11.27, 6.63, 38.43], [-8.18, 3.68, 38.42], [-9.03, 0.24, 37.62], [-7.74, 7.11, 37.36], [-10.49, 4.31, 35.51], [-0.44, 8.56, 35.42], [-5.37, 6.46, 34.59], [-8.46, 9.43, 34.75], [-3.07, 6.23, 34.04], [-8.59, 5.78, 32.79], [-8.34, 3.46, 32.47], [-10.85, 6.26, 32.18], [-6.26, 9.01, 32.07], [-10.77, 9.82, 31.93]], "largest_force_eV_per_A": 0.038}, "run_times": ["structure search with the learned potential PET-MAD and D3 (200 atoms): 416 s on 16 vCPUs (AMD EPYC).", "r²SCAN+rVV10 potentials and edges of a bulk crystal in our DFT code, 2 runs (10 to 20 atoms): 6 to 11 s each on 16 vCPUs (AMD EPYC, Intel Xeon).", "HSE06 band edges of a bulk crystal in our DFT code, 2 runs (10 to 20 atoms): 18 to 37 s each on 16 vCPUs (AMD EPYC, Intel Xeon).", "r²SCAN+rVV10 relaxation of a slab in our DFT code, 3 runs (80 to 200 atoms): 120 to 1,514 s each on 16 vCPUs (AMD EPYC, Intel Xeon).", "r²SCAN+rVV10 single point of a slab in our DFT code, 3 runs (80 to 200 atoms): 44 to 695 s each on 16 vCPUs (AMD EPYC, Intel Xeon)."]}